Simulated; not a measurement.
{"property": "cleavage", "host": "AlSb", "host_structure": "zinc-blende", "plane": "(1 1 1)", "series": ["The cleavage of zinc-blende AlSb", "The cleavage of zinc-blende crystals on (1 1 1)"], "definition": "The work of separation is the energy to part the crystal at a cut, per unit area, and so is the sum of the two new faces' energies. The rigid one moves the two sides apart with no atom relaxed, and the traction is its slope with the opening. The cut is the one with the lowest relaxed work that was found in the plane's own cell, and the lowest work also counts any wider cell that was searched. Griffith's toughness is the stress intensity at which a sharp mode-I crack on this plane releases the lowest work, by anisotropic elasticity in plane strain. It is given as a range over the directions of the crack's front. It leaves out lattice trapping and plastic flow, so a ductile metal's real toughness is far higher. The z axis is the plane's normal, so a slab's upper face is (1 1 1).", "method": "r²SCAN in VASP 6.6.1 (a patched build), on 12 atoms that are 21.4 Å thick, in a cell of 4.37 × 4.37 Å at 60°, with about 12.5 Å of vacuum once they're apart. The learned potential PET-MAD ranked 3 cuts of the plane's own cell, and searched the lowest for other forms, in 62 relaxations from shakes and bursts of heat. It searched 1 doubled cell and the 2×2 one likewise, for reconstructions and stepped cuts, in 3538 more. r²SCAN then relaxed the starts that are listed, and every value and structure here is DFT's. No atom was added or removed, and a reconstruction of a longer period would be missed. Proposed forms in which a layer peels off were left out, since in a metastable crystal they begin another phase. So were clean faces on which the search's heat or hard shakes had put an atom on another element's site, or sunk one metal below another, which takes diffusion. The slab's middle, with 4 of its atoms, was held as in the crystal. The rest was relaxed on 27 k-points, and the energy is on 75 k-points, with Gaussian smearing of 0.1 eV and, where its faces differ, a dipole correction. A relaxation had that only if the slab has a gap and its two vacuum levels differ by over 1 eV. The closed cell has the same points in the plane, and its cut was opened by lengthening its third vector, with fewer points along that as it opens. All values are from plane waves to 600 eV and the PAW datasets Al and Sb_d_GW. Stresses were corrected for the basis's Pulay stress. Moments, parallel on each face, were tried on the atoms that lose bonds, in the rigid cut and in any low slab with a gap under 0.6 eV. A magnetic state is given if it's over 4 meV lower, so where moments are just setting in, a traction can be too high by a few per cent of the peak. PBEsol and r²SCAN+rVV10 repeated the key energies, and the traction at r²SCAN's peak, as single points on its structures, strained to their own lattices, but for r²SCAN+rVV10, which is on r²SCAN's. HSE06 repeated the relaxed work on the unstrained structures and 12 k-points, with r²SCAN's change to the finer mesh added. The other functionals had the starting moments of r²SCAN's magnetic states, and tried no others. Bader's charges are from critic2. Neighbours are listed out to 3.26 Å, or to 1.22 times the nearest one's distance if that is more, and gaps are those on the k-mesh. There is no spin–orbit coupling, zero-point motion or temperature.", "known_errors": "On the cases calculated so far, the main method missed its check against published measurements, most of them taken from abstracts or at second hand: Griffith's toughness was off by 31% (0.18 MPa√m) at the median of 37 measured planes of brittle crystals, and too low in 25, and the order was right in 92% of the pairs whose measurements differ by over 30%. The plane of lowest toughness was one that is seen to cleave most readily in 36 of 47 crystals. In a sample of planes, a finer k-mesh or a thicker slab moved the work by under 1%, but by 3% where a face reconstructs deeply. Single points in a second code, our DFT code, on the same structures gave most works within 2%, and all within about 4%. With dispersion a slab still attracts its images: twice the vacuum raised such functionals' works by up to 0.013 J/m², which is 3% of a layered crystal's. A harder search of the wider cells was then added wherever a wider form competes, except in metallic elements, but such a plane may have a still lower one. The traction is that of the cut of the lowest rigid work, and on the learned potential another cut's peak is over 10% lower in 4% of planes.", "doubts": ["Some of these results are doubtful; see the notes after them."], "rigid_work_of_separation_J_per_m2": {"r2SCAN": 2.22, "PBEsol": 2.2, "r2SCAN+rVV10": 2.42}, "relaxed_work_of_separation_J_per_m2": {"r2SCAN": 2.07, "PBEsol": 1.808, "r2SCAN+rVV10": 2.24, "HSE06": 2.08}, "relaxed_work_of_separation_in_a_wider_cell_J_per_m2": {"r2SCAN": 1.555, "PBEsol": 1.45, "r2SCAN+rVV10": 1.752, "HSE06": 1.507}, "agreement_on_the_lowest_work": "The methods span 0.302 J/m², or 19% of their mean size.", "peak_traction_GPa": {"r2SCAN": 13.1, "PBEsol": 12.6, "r2SCAN+rVV10": 13.6}, "agreement_on_the_traction": "The methods span 1 GPa, or 8% of their mean size.", "opening_at_the_peak_r2SCAN_ang": 0.66, "Griffith_toughness_r2SCAN_MPa_sqrt_m": [0.373, 0.376], "stiffness_along_the_normal_r2SCAN_GPa": 111, "cut": {"bonds_broken_in_the_cell": "1 Al–Sb of 2.67 Å", "outermost_atoms": "1 Al on the upper face and 1 Sb on the lower", "gap_between_its_atomic_planes_ang": 2.67, "bonds_broken_per_nm2": 6.1, "rigid_work_per_broken_bond_r2SCAN_eV": 2.28}, "perfect_crystal_r2SCAN": {"space_group": "F-43m (216)", "conventional_cell_to_which_the_indices_refer": {"a_ang": 6.176}, "gap_eV": 1.5, "atoms": [{"element": "Sb", "neighbours_ang": "4 Al at 2.674", "bader_charge_e": -1.75}, {"element": "Al", "neighbours_ang": "4 Sb at 2.674", "bader_charge_e": 1.75}]}, "rigid_opening_r2SCAN": {"columns": ["opening_ang", "energy_J_per_m2", "traction_GPa", "gap_eV", "largest_moment_muB"], "rows": ["0 | 0.0 | 0.0 | 1.54 | –", "0.15 | 0.055 | 6.68 | 1.53 | –", "0.3 | 0.187 | 10.4 | 1.46 | –", "0.45 | 0.359 | 12.3 | 1.35 | –", "0.6 | 0.55 | 13.0 | 1.2 | –", "0.66 | 0.629 | 13.1 | 1.13 | –", "0.8 | 0.811 | 12.9 | 0.95 | –", "1.05 | 1.122 | 11.8 | 0.65 | –", "1.4 | 1.5 | 9.68 | 0.3 | –", "1.9 | 1.865 | 5.03 | 0.0 | 0.2", "2.6 | 2.097 | 1.81 | 0.0 | 0.23", "3.6 | 2.188 | 0.32 | 0.0 | 0.23", "apart | 2.217 | – | 0.0 | 0.25"]}, "starts_on_the_coarser_mesh_r2SCAN": [{"start": "the rigid cut", "work_J_per_m2": 2.43}, {"start": "the potential's lowest", "work_J_per_m2": 2.14}, {"start": "a trial of moments", "work_J_per_m2": 2.2}, {"start": "a trial of moments", "work_J_per_m2": 2.07, "ended": "as the one given"}, {"start": "a shake of the best", "work_J_per_m2": 2.07}, {"start": "the potential's lowest", "cells": 4, "cut": "another, which is stepped", "work_J_per_m2": 1.55, "ended": "as the one given"}, {"start": "the potential's lowest", "cells": 2, "cut": "another, which is stepped", "work_J_per_m2": 1.91}, {"start": "the potential's lowest", "cells": 4, "work_J_per_m2": 2.06}, {"start": "a shake of the best", "cells": 4, "cut": "another, which is stepped", "work_J_per_m2": 1.55}], "relaxed_slab_r2SCAN": {"slab_gap_eV": 0.0, "work_function_eV": {"upper_face": 4.2, "lower_face": 5.0}, "moment_muB_per_cell": 1.11, "outermost_atoms_of_the_upper_face": [{"element": "Sb", "depth_ang": 0.0, "moved_outwards_ang": 0.11, "moved_sideways_ang": 0.01, "neighbours_ang": "3 Al at 2.719, 1 Al at 2.746", "bader_charge_e": -1.59, "moment_muB": 0.03}, {"element": "Al", "depth_ang": 1.02, "moved_outwards_ang": -1.8, "moved_sideways_ang": 0.01, "neighbours_ang": "3 Sb at 2.719, 3 Al at 3.056", "bader_charge_e": 1.26, "moment_muB": 0.06}], "outermost_atoms_of_the_lower_face": [{"element": "Sb", "depth_ang": 0.0, "moved_outwards_ang": -0.07, "moved_sideways_ang": 0.0, "neighbours_ang": "3 Al at 2.642", "bader_charge_e": -1.38, "moment_muB": 0.24}, {"element": "Al", "depth_ang": 0.79, "moved_outwards_ang": 0.03, "moved_sideways_ang": 0.0, "neighbours_ang": "3 Sb at 2.642, 1 Sb at 2.712", "bader_charge_e": 1.73, "moment_muB": -0.01}], "structure": {"cell_ang": [[4.367, 0.0, 0.0], [2.183, 3.782, 0.0], [0.0, 0.0, 31.2]], "atoms_ang": ["Sb 2.187 1.260 6.322", "Al 4.371 2.521 7.112", "Sb 4.371 2.521 9.824", "Al 6.555 3.781 10.697", "Sb 6.551 3.783 13.381", "Al 8.735 5.044 14.272", "Sb 8.735 5.044 16.947", "Al 10.918 6.305 17.838", "Sb 10.907 6.311 20.523", "Al 13.090 7.572 21.444", "Sb 13.088 7.573 24.190", "Al 15.273 8.833 23.172"]}}, "slab_in_the_wider_cell_r2SCAN": {"cell": "8.73 × 8.73 Å at 60°", "sort": "a stepped cut, which shares the atoms otherwise between the sides", "slab_gap_eV": 0.4, "ionisation_energy_of_the_highest_filled_level_which_may_be_a_surface_state_eV": {"upper_face": 4.42, "lower_face": 4.71}, "outermost_atoms_of_the_upper_face": [{"element": "Sb", "depth_ang": 0.0, "neighbours_ang": "2 Al at 2.615, 1 Al at 2.715", "bader_charge_e": -1.48}, {"element": "Al", "depth_ang": 0.03, "neighbours_ang": "2 Sb at 2.616, 1 Sb at 2.713", "bader_charge_e": 1.52}, {"element": "Sb", "depth_ang": 0.1, "neighbours_ang": "4 Al at 2.715", "bader_charge_e": -1.72}], "outermost_atoms_of_the_lower_face": [{"element": "Al", "depth_ang": 0.0, "neighbours_ang": "3 Sb at 2.679", "bader_charge_e": 1.3}, {"element": "Sb", "depth_ang": 0.84, "neighbours_ang": "3 Al at 2.666", "bader_charge_e": -1.49}, {"element": "Sb", "depth_ang": 1.19, "neighbours_ang": "1 Al at 2.679, 1 Al at 2.695, 2 Al at 2.721", "bader_charge_e": -1.62}, {"element": "Sb", "depth_ang": 1.2, "neighbours_ang": "1 Al at 2.679, 1 Al at 2.694, 2 Al at 2.721", "bader_charge_e": -1.62}, {"element": "Al", "depth_ang": 1.71, "neighbours_ang": "3 Sb at 2.695, 1 Sb at 2.790", "bader_charge_e": 1.66}], "structure": {"cell_ang": [[8.734, 0.0, 0.0], [4.367, 7.564, 0.0], [0.0, 0.0, 33.9]], "atoms_ang": ["Al 0.003 0.002 7.802", "Al 6.706 6.216 9.917", "Al 8.736 2.701 9.917", "Al 10.766 6.216 9.915", "Sb 2.079 1.201 8.999", "Sb 4.369 5.168 8.996", "Sb 6.660 1.201 8.996", "Sb 8.736 5.044 8.645", "Al 4.369 2.523 9.513", "Al 8.737 7.594 13.376", "Al 10.944 3.770 13.376", "Al 13.103 7.565 13.389", "Sb 4.369 2.523 12.303", "Sb 6.560 6.301 12.562", "Sb 8.736 2.532 12.562", "Sb 10.913 6.301 12.560", "Al 6.528 3.769 13.376", "Al 10.917 8.825 16.947", "Al 13.100 5.043 16.947", "Al 15.284 8.825 16.947", "Sb 6.550 3.782 16.055", "Sb 8.734 7.564 16.055", "Sb 10.917 3.782 16.055", "Sb 13.100 7.564 16.055", "Al 8.734 5.043 16.947", "Al 13.101 10.081 20.504", "Al 15.281 6.306 20.504", "Al 17.466 10.084 20.505", "Sb 8.734 5.043 19.621", "Sb 10.917 8.825 19.621", "Sb 13.100 5.043 19.621", "Sb 15.284 8.825 19.621", "Al 10.919 6.305 20.525", "Al 15.278 11.335 24.137", "Al 17.455 7.564 24.137", "Al 19.644 11.342 24.010", "Sb 10.911 6.300 23.205", "Sb 13.109 10.075 23.173", "Sb 15.280 6.316 23.173", "Sb 17.448 10.074 23.174", "Al 13.101 7.564 24.135", "Al 17.288 12.692 26.802", "Al 19.635 8.626 26.802", "Al 21.986 12.694 26.802", "Sb 13.350 7.708 26.834", "Sb 15.269 11.028 26.835", "Sb 17.185 7.710 26.835", "Sb 19.637 11.338 26.731"]}}, "notes_on_the_results": {"doubts": ["Even in the plane's own cell, the clean faces are a reconstruction that the search found, and which may need heat to form. Relaxed as they were cut, their work without spin is 0.29 J/m², or 14%, higher.", "The cut's two faces differ, and charge or a field can pass between them through so thin a slab. The work may then depend on its thickness. The rigid cut has no gap, as is usual for a polar cut, whose work may be much lower with a stepped cut in a larger cell than was searched.", "HSE06 ended with another total moment than r²SCAN's, so its value may be another state's."]}, "run_times": ["r²SCAN relaxation of the crystal, in VASP (2 atoms): 251 s on 16 vCPUs (AMD EPYC).", "a search of cuts and their faces on the learned potential PET-MAD (12 atoms): 117 s on 16 vCPUs (AMD EPYC).", "r²SCAN relaxation of a slab, in VASP, 7 runs (12 to 24 atoms): 409 to 6,091 s each on 16 vCPUs (AMD EPYC, Intel Xeon).", "r²SCAN trial of moments, in VASP, 3 runs (12 to 24 atoms): 684 to 2,815 s each on 16 vCPUs (AMD EPYC, Intel Xeon).", "r²SCAN relaxation of a slab, from a shake, in VASP (12 atoms): 1,059 s on 16 vCPUs (Intel Xeon).", "r²SCAN single point of the closed cell, in VASP, 2 runs (12 atoms): 46 to 182 s each on 16 vCPUs (AMD EPYC, Intel Xeon).", "r²SCAN single point of a slab, in VASP, 3 runs (12 atoms): 180 to 822 s each on 16 vCPUs (AMD EPYC, Intel Xeon).", "r²SCAN single point of a partly opened cut, in VASP, 11 runs (12 atoms): 219 to 1,392 s each on 16 vCPUs (AMD EPYC, Intel Xeon).", "PBEsol relaxation of the crystal, in VASP (2 atoms): 19 s on 16 vCPUs (AMD EPYC).", "PBEsol single point of the closed cell, in VASP (12 atoms): 91 s on 16 vCPUs (AMD EPYC).", "PBEsol single point of a slab, in VASP, 2 runs (12 atoms): 356 to 496 s each on 16 vCPUs (AMD EPYC, Intel Xeon).", "PBEsol single point of a partly opened cut, in VASP (12 atoms): 66 s on 16 vCPUs (Intel Xeon).", "r²SCAN+rVV10 single point of the closed cell, in VASP (12 atoms): 231 s on 16 vCPUs (AMD EPYC).", "r²SCAN+rVV10 single point of a slab, in VASP, 2 runs (12 atoms): 425 to 764 s each on 16 vCPUs (AMD EPYC, Intel Xeon).", "r²SCAN+rVV10 single point of a partly opened cut, in VASP (12 atoms): 706 s on 16 vCPUs (AMD EPYC).", "HSE06 single point of the closed cell, in VASP (12 atoms): 859 s on 32 vCPUs (AMD EPYC).", "HSE06 single point of a slab, in VASP, 3 runs (12 to 48 atoms): 4,113 to 16,018 s each on 32 vCPUs (AMD EPYC, Intel Xeon).", "a search of faces in a wider cell on the learned potential PET-MAD, 8 runs (24 to 48 atoms): 925 to 6,541 s each on 16 vCPUs (AMD EPYC, Intel Xeon).", "r²SCAN relaxation of a slab, in VASP, 5 runs (48 atoms): 3,445 to 8,077 s each on 32 vCPUs (AMD EPYC).", "r²SCAN trial of moments, in VASP, 3 runs (48 atoms): 6,538 to 7,455 s each on 32 vCPUs (AMD EPYC).", "r²SCAN relaxation of a slab, from a shake, in VASP (48 atoms): 4,504 s on 32 vCPUs (AMD EPYC).", "r²SCAN single point of a slab, in VASP, 4 runs (48 atoms): 942 to 8,605 s each on 32 vCPUs (AMD EPYC, Intel Xeon).", "PBEsol single point of a slab, in VASP, 2 runs (48 atoms): 1,999 to 4,698 s each on 32 vCPUs (AMD EPYC, Intel Xeon).", "r²SCAN+rVV10 single point of a slab, in VASP, 2 runs (48 atoms): 4,146 to 10,808 s each on 32 vCPUs (AMD EPYC).", "r²SCAN phonons and stiffness of the unstrained crystal, in VASP (32 atoms): 3,959 s on 32 vCPUs (Intel Xeon)."]}